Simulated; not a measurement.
{"property": "how strain changes a point defect's energies", "host": "zircon-type HfSiO4", "formula": "HfSiO4", "defect": "La on a site of Hf", "symbol": "La_Hf", "method": "Plane-wave PAW DFT, in a supercell of 180 sites with one k-point away from Γ, Gaussian smearing of 0.01 eV and no symmetry, at 0 K and without vibrations, dispersion or spin–orbit coupling. Each charge starts from its own lowest site, structure and spin, which a search of many sites, rebonded shapes and random moves had found in r²SCAN and HSE06, without strain and with an older build. HSE06 relaxed the atoms to 0.005 eV/Å without strain, and to 0.01 at each strain of the series. DD-r²SCAN, r²SCAN and HSEsol each moved the atoms again, without strain. Each method has its own lattice and elastic constants, and its cutoff's middle is 510 eV in HSE06, 570 eV in DD-r²SCAN, 570 eV in r²SCAN and 570 eV in HSEsol. DD-r²SCAN is a dielectric-dependent global hybrid on r²SCAN, whose 26.9% of exact exchange is the inverse of r²SCAN's optical permittivity. Each relaxed cell was searched for lower electronic states, with an open shell's net spin held. A strained one starts from the unstrained structure and magnetic order, so another form may come lower under strain. Dipoles come from the stress less the perfect supercell's, averaged over the defect's own symmetry. Charged formation energies have Kumagai and Oba's correction, with r²SCAN's static permittivity and its slope in the strain. Their dipoles take the band edge's own slope, in place of the program's estimated offset.", "known_error": "Against measurements, and as a share of their mean size, HSE06 missed the volumes of 12 dopants in Si, Ge, GaAs and diamond by 20% on average, the pressure shifts of 16 levels in Si, Ge, GaAs and InP by 19%, and the traceless dipoles of 6 defects in Si and diamond by 26%, with every clear sign right. Most of those levels' shifts are largely the band's own. No other host was checked, and so no oxide or nitride.", "definitions": "Strain and stress are positive in tension. The conventional cell's a lies along x and its b in the plane of x and y, and tensors are listed as xx, yy, zz, yz, xz and xy. The elastic dipole is minus the formation energy's slope in the strain, with the atoms' chemical potentials fixed. The relaxation volume is that energy's slope in the pressure, where 1 Å³ is 6.24 meV/GPa. It's the crystal's change of volume at a fixed number of sites. An atom's listed neighbours are only its nearest, and may leave out bonds that are over about a tenth longer. A charged defect's values depend on where its electrons go, and have the Fermi level tied to the valence band's top unless they name the conduction band. Where a strain splits either edge, dipoles and slopes take its mean, while the series takes the highest valence state and the lowest conduction one. Under biaxial strain the crystal is a film on the named plane with a free face, and under uniaxial stress a bar along the named direction with free sides, both by linear elasticity. Slopes are for the printed orientation under each equivalent plane or direction. The series takes at each sign the one that lowers the energy most, as if the defect could turn. Each charge is oriented and turned by itself, so the difference of two charges' printed slopes needn't be a level's. The values hold only for the printed form and its copies under the host's symmetry. Any form on an unlike site or along an unlike bond wasn't strained, though it can lie close in energy and have slopes of the other sign.", "notes": ["All the methods share a supercell and k-point that needn't have the host's symmetry. Where an unpaired electron has nearly equal orbitals to choose from, that can pick one or turn the dipole.", "r²SCAN has no value for the charge +1, since an atom moved 0.45 Å from HSE06's structure.", "r²SCAN has no value for the charge 0, since an atom moved 0.45 Å from HSE06's structure."], "host_crystal": {"space_group": "I4_1/amd", "a_b_c_Å": {"HSE06": [6.591, 6.591, 5.958], "DD-r²SCAN": [6.552, 6.552, 5.937], "r²SCAN": [6.581, 6.581, 5.971], "HSEsol": [6.547, 6.547, 5.927]}, "volume_per_atom_Å3": {"HSE06": 10.78, "DD-r²SCAN": 10.62, "r²SCAN": 10.78, "HSEsol": 10.58}, "bulk_modulus_GPa": {"HSE06": 231, "DD-r²SCAN": 248, "r²SCAN": 235, "HSEsol": 244}, "elastic_constants_in_HSE06_GPa": {"C11": 438, "C12": 66, "C13": 155, "C33": 507, "C44": 116, "C66": 53}, "band_gap_eV": {"HSE06": 7.24, "DD-r²SCAN": 8.67, "r²SCAN": 5.99, "HSEsol": 7.25}, "gap_under_pressure_meV_per_GPa": {"HSE06": 24.6, "DD-r²SCAN": 24.3, "r²SCAN": 24.8, "HSEsol": 22.5}, "dipole_to_add_per_unit_charge_for_the_conduction_band_in_HSE06_eV": [5.8, 5.8, 5.3, 0.0, 0.0, 0.0]}, "states": [{"charge": 1, "net_spin_μB": 2, "structure_in_HSE06": {"point_group_within_0.04_Å": "1", "in_words": "One La has 8 O at 2.31 to 2.46 Å and 2 Si at 3.07 Å, and lies on a site of Hf, which in the perfect crystal has 8 neighbours at a mean 2.19 Å. The host's other largest moves are O by 0.55 Å, O by 0.53 Å, O by 0.39 Å and O by 0.39 Å. The largest moments, in μB, are 0.53 on O, 0.51 on O, 0.32 on O and 0.29 on O.", "nearest_atoms_Å": ["La 0.00 0.00 0.00", "O 2.28 -0.03 0.38", "O 0.04 -2.28 -0.38", "O 0.07 2.42 -0.32", "O -2.42 -0.01 0.32", "O 0.01 1.22 2.11", "O -1.22 -0.01 -2.11", "O 0.01 -1.33 2.06", "O 1.33 -0.01 -2.06", "Si 0.08 -0.04 -3.07", "Si 0.04 -0.08 3.07", "O -0.20 4.78 -0.79", "O -4.77 -0.28 0.78", "O -1.13 6.50 -1.92", "O -6.50 -1.21 1.91"]}, "Bader_charges_and_volumes_in_HSE06": "La +2.27 e and 16.0 Å³; the perfect host's Hf +2.85 e and 9.4 Å³; the perfect host's O -1.54 e and 13.1 Å³; the perfect host's Si +3.30 e and 2.8 Å³", "elastic_dipole_eV": {"HSE06": [25.7, 25.2, 36.6, 0.4, 0.2, 0.2], "DD-r²SCAN": [27.7, 27.1, 39.3, 0.0, -0.1, 0.2], "HSEsol": [25.9, 25.4, 36.7, 0.5, 0.4, 0.2]}, "relaxation_volume_Å3": {"HSE06": 19.3, "DD-r²SCAN": 19.4, "HSEsol": 18.5}, "relaxation_volume_with_the_Fermi_level_at_the_conduction_band_Å3": {"HSE06": 23.3, "DD-r²SCAN": 23.3, "HSEsol": 22.1}, "slopes_of_the_formation_energy": {"meV_per_%_of_biaxial_strain": {"(0 0 1)": {"HSE06": -285, "DD-r²SCAN": -309, "HSEsol": -288}}, "meV_per_%_of_strain_under_uniaxial_stress": {"[1 0 0]": {"HSE06": -139, "DD-r²SCAN": -149, "HSEsol": -138}, "[0 1 0]": {"HSE06": -133, "DD-r²SCAN": -143, "HSEsol": -134}}}}, {"charge": 0, "net_spin_μB": 1, "structure_in_HSE06": {"point_group_within_0.04_Å": "1", "in_words": "One La has 8 O at 2.31 to 2.47 Å and 2 Si at 3.04 to 3.08 Å, and lies on a site of Hf, which in the perfect crystal has 8 neighbours at a mean 2.19 Å. The host's other largest moves are O by 0.55 Å and O by 0.41 Å. The largest moments, in μB, are 0.52 on O and 0.31 on O.", "nearest_atoms_Å": ["La 0.00 0.00 0.00", "O 0.04 2.27 -0.39", "O 0.05 -2.27 -0.39", "O 2.30 0.01 0.36", "O -2.43 0.03 0.30", "O 0.02 -1.28 2.08", "O 0.02 1.29 2.07", "O -1.22 0.00 -2.12", "O 1.34 0.01 -2.08", "Si 0.05 0.00 3.04", "Si 0.09 0.00 -3.08", "O -4.78 -0.24 0.77", "O -6.50 -1.17 1.90"]}, "Bader_charges_and_volumes_in_HSE06": "La +2.27 e and 15.7 Å³", "elastic_dipole_eV": {"HSE06": [24.1, 26.8, 31.4, 0.1, 0.3, -1.1], "DD-r²SCAN": [26.6, 28.2, 33.5, 0.0, 0.0, -0.9], "HSEsol": [24.4, 27.3, 31.5, 0.0, 0.4, -1.1]}, "relaxation_volume_Å3": {"HSE06": 18.5, "DD-r²SCAN": 18.6, "HSEsol": 17.8}, "slopes_of_the_formation_energy": {"meV_per_%_of_biaxial_strain": {"(0 0 1)": {"HSE06": -317, "DD-r²SCAN": -344, "HSEsol": -325}}, "meV_per_%_of_strain_under_uniaxial_stress": {"[1 0 0]": {"HSE06": -137, "DD-r²SCAN": -154, "HSEsol": -138}, "[0 1 0]": {"HSE06": -165, "DD-r²SCAN": -171, "HSEsol": -169}}}}, {"charge": -1, "net_spin_μB": 0, "structure_in_HSE06": {"point_group_within_0.1_Å": "-42m", "in_words": "One La has 8 O at 2.32 to 2.46 Å and 2 Si at 3.05 Å, and lies on a site of Hf, which in the perfect crystal has 8 neighbours at a mean 2.19 Å.", "nearest_atoms_Å": ["La 0.00 0.00 0.00", "O -0.01 2.29 -0.37", "O 2.29 0.01 0.37", "O -2.29 -0.01 0.37", "O 0.01 -2.29 -0.37", "O 0.00 -1.29 2.09", "O 1.29 0.00 -2.09", "O 0.00 1.29 2.09", "O -1.29 0.00 -2.09", "Si 0.00 0.00 -3.05", "Si 0.00 0.00 3.05"]}, "Bader_charges_and_volumes_in_HSE06": "La +2.26 e and 15.5 Å³", "elastic_dipole_eV": {"HSE06": [25.8, 25.8, 26.9, 0.0, 0.0, 0.0], "DD-r²SCAN": [27.8, 27.8, 28.5, 0.0, 0.0, 0.0], "r²SCAN": [26.5, 26.5, 27.4, 0.0, 0.0, 0.0], "HSEsol": [26.5, 26.5, 27.0, 0.0, 0.0, 0.0]}, "relaxation_volume_Å3": {"HSE06": 18.0, "DD-r²SCAN": 18.0, "r²SCAN": 18.2, "HSEsol": 17.4}, "relaxation_volume_with_the_Fermi_level_at_the_conduction_band_Å3": {"HSE06": 14.1, "DD-r²SCAN": 14.1, "r²SCAN": 14.3, "HSEsol": 13.8}, "slopes_of_the_formation_energy": {"meV_per_%_of_biaxial_strain": {"(0 0 1)": {"HSE06": -351, "DD-r²SCAN": -381, "r²SCAN": -360, "HSEsol": -364}}, "meV_per_%_of_strain_under_uniaxial_stress": {"[1 0 0], [0 1 0]": {"HSE06": -167, "DD-r²SCAN": -181, "r²SCAN": -171, "HSEsol": -172}}}}], "levels": [{"transition": "(+1/0)", "above_the_valence_band_eV": {"HSE06": 0.32, "DD-r²SCAN": 0.97, "HSEsol": 0.29}, "growth_of_its_distance_from_the_valence_band_meV_per_GPa": {"HSE06": -5, "DD-r²SCAN": -5, "HSEsol": -4}, "growth_of_its_distance_from_the_conduction_band_meV_per_GPa": {"HSE06": 29, "DD-r²SCAN": 30, "HSEsol": 27}}, {"transition": "(0/-1)", "above_the_valence_band_eV": {"HSE06": 0.51, "DD-r²SCAN": 1.17, "HSEsol": 0.48}, "growth_of_its_distance_from_the_valence_band_meV_per_GPa": {"HSE06": -3, "DD-r²SCAN": -3, "HSEsol": -2}, "growth_of_its_distance_from_the_conduction_band_meV_per_GPa": {"HSE06": 28, "DD-r²SCAN": 28, "HSEsol": 25}}], "agreement_of_the_methods": "Each of the defect's volumes and slopes has 3 to 4 methods. Of the 16 that aren't close to zero, they agree on every sign, and their range is a median 8% of the largest size. They agree on the order of the charges' volumes.", "series_in_HSE06": {"hydrostatic_pressure": {"volume_change_%": [-1.5, 0.0, 1.5], "pressure_GPa": [3.61, 0.0, -3.33], "band_gap_eV": [7.323, 7.238, 7.152], "charge_+1": {"change_in_formation_energy_meV": [418, 0, -413], "the_same_at_the_conduction_band_meV": [503, 0, -499], "mean_distance_from_La_to_its_8_nearest_O_Å": [2.396, 2.41, 2.425]}, "charge_0": {"change_in_formation_energy_meV": [404, 0, -398], "mean_distance_from_La_to_its_8_nearest_O_Å": [2.385, 2.399, 2.413]}, "charge_-1": {"change_in_formation_energy_meV": [395, 0, -387], "mean_distance_from_La_to_its_8_nearest_O_Å": [2.373, 2.386, 2.399]}, "(+1/0)_above_the_valence_band_eV": [0.305, 0.318, 0.333], "(0/-1)_above_the_valence_band_eV": [0.505, 0.514, 0.525]}, "biaxial_strain_on_(0 0 1)": {"strain_%": [-2.0, -1.0, 0.0, 1.0, 2.0], "stress_GPa": [-9.11, -4.33, 0.0, 3.88, 7.31], "volume_change_per_unit_strain": 1.39, "band_gap_eV": [7.374, 7.32, 7.238, 7.15, 7.062], "rise_of_the_valence_top_beyond_its_mean_slope_meV": [-2, 1, 0, 5, 11], "charge_+1": {"change_in_formation_energy_meV": [593, 294, 0, -272, -524], "the_same_at_the_conduction_band_meV": [729, 376, 0, -361, -701], "mean_distance_from_La_to_its_8_nearest_O_Å": [2.39, 2.4, 2.41, 2.421, 2.433]}, "charge_0": {"change_in_formation_energy_meV": [666, 326, 0, -307, -594], "mean_distance_from_La_to_its_8_nearest_O_Å": [2.379, 2.389, 2.399, 2.409, 2.42]}, "charge_-1": {"change_in_formation_energy_meV": [746, 360, 0, -343, -665], "mean_distance_from_La_to_its_8_nearest_O_Å": [2.367, 2.376, 2.386, 2.396, 2.406]}, "(+1/0)_above_the_valence_band_eV": [0.391, 0.35, 0.318, 0.283, 0.249], "(0/-1)_above_the_valence_band_eV": [0.594, 0.548, 0.514, 0.478, 0.443]}, "uniaxial_stress_along_[1 0 0]_unless_another_is_named": {"strain_%": [-1.0, 0.0, 1.0], "stress_GPa": [-4.05, 0.0, 3.74], "volume_change_per_unit_strain": 0.66, "band_gap_eV": [7.277, 7.238, 7.197], "charge_+1": {"direction": ["[0 1 0]", null, "[1 0 0]"], "change_in_formation_energy_meV": [134, 0, -136], "the_same_at_the_conduction_band_meV": [173, 0, -177], "mean_distance_from_La_to_its_8_nearest_O_Å": [2.405, 2.41, 2.415]}, "charge_0": {"direction": ["[1 0 0]", null, "[0 1 0]"], "change_in_formation_energy_meV": [139, 0, -161], "mean_distance_from_La_to_its_8_nearest_O_Å": [2.394, 2.399, 2.404]}, "charge_-1": {"change_in_formation_energy_meV": [171, 0, -164], "mean_distance_from_La_to_its_8_nearest_O_Å": [2.381, 2.386, 2.391]}, "(+1/0)_above_the_valence_band_eV": [0.323, 0.318, 0.293], "(0/-1)_above_the_valence_band_eV": [0.546, 0.514, 0.512]}}, "run_times": ["HSE06 relaxation and search for lower states of the perfect supercell, in the DFT code (180 atoms): 38 s on one H200.", "HSE06 relaxation and search for lower states, in the DFT code, 3 runs (180 atoms): 44 to 94 s each on one H100.", "HSE06 relaxations and searches for lower states under strain of the perfect supercell, in the DFT code, 4 runs (180 atoms): 69 to 143 s each on one H200.", "HSE06 relaxations and searches for lower states under strain, in the DFT code, 3 runs (180 atoms): 290 to 322 s each on one H100.", "DD-r²SCAN relaxation and search for lower states of the perfect supercell, in the DFT code (180 atoms): 55 s on one H200.", "DD-r²SCAN relaxation and search for lower states, in the DFT code, 3 runs (180 atoms): 71 to 82 s each on one H100.", "r²SCAN relaxation and search for lower states of the perfect supercell, in the DFT code (180 atoms): 201 s on 16 vCPUs (AMD EPYC).", "r²SCAN relaxation and search for lower states, in the DFT code, 3 runs (180 atoms): 167 to 486 s each on 16 vCPUs (AMD EPYC).", "HSEsol relaxation and search for lower states of the perfect supercell, in the DFT code (180 atoms): 69 s on one H100.", "HSEsol relaxation and search for lower states, in the DFT code, 3 runs (180 atoms): 72 to 87 s each on one H100."]}